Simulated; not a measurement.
{"formula": "Li4Sr3Sn2N6", "space_group": "C2/m", "property": "band gap", "method": {"name": "HSE06, without phonons or spin–orbit coupling, but for the values that name the coupling", "program": "dft", "known_error": "In our tests on 150 semiconductors to which it gave 1 to 4 eV, HSE06 missed the measured gap by 0.3 eV on average, and was up to about 1 eV too narrow in ionic ones."}, "notes": ["The change that spin–orbit coupling makes to the gap is from HSE06 made self-consistent with it."], "structure": {"cell": {"a": 6.175, "b": 10.829, "c": 6.517, "beta": 93.45}, "sites": [["Li", "8j", 0.1328, 0.3077, 0.8878], ["Sr", "2a", 0, 0, 0], ["Sr", "4h", 0, 0.1796, 0.5], ["Sn", "4i", 0.3979, 0, 0.693], ["N", "4i", 0.2675, 0, 0.366], ["N", "8j", 0.2068, 0.338, 0.1909]], "relaxed_in": "r²SCAN", "starting_structure": "a guess, made by putting other elements into another crystal's structure, and relaxing or resizing it with learned potentials"}, "values": {"band_gap_eV": 2.51, "gap_type": "direct", "valence_top_at": "Γ", "conduction_bottom_at": "Γ", "least_direct_gap_eV": 2.51, "band_gap_with_spin_orbit_eV": 2.51, "least_direct_gap_with_spin_orbit_eV": 2.51}, "ground_state": {"method": "r²SCAN", "program": "dft", "energy_above_hull_meV_per_atom": 4, "band_gap_eV": 1.88, "band_gap_with_spin_orbit_eV": 1.88, "magnetic_order": "none"}, "run_times": {"this_property": ["HSE06 single point with band energies (15 atoms, 45 k-points, bands at 6 k-points): 39 s on 16 vCPUs (Intel Xeon).", "HSE06 single point (15 atoms, 3×3×3 k-mesh): 6 s on 16 vCPUs (Intel Xeon).", "HSE06+SOC single point (15 atoms, 3×3×3 k-mesh): 93 s on 16 vCPUs (Intel Xeon).", "Together these used 37 vCPU-minutes."]}}